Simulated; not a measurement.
{"series": "Ar at the grain boundaries of Cu (fcc)", "what_changes": "the boundary", "about": "These values are gathered from the members' own records, and the series may have further members that aren't given here. A pair of members is compared in the methods that have both. The methods disagree on it if two put it in opposite orders, each by more than any stated margin, and it's otherwise too close to tell if one is within that margin. Signs are counted likewise. A percentage is null where the mean size is within the margin. Agreement between methods doesn't show that they're right.", "quantities": [{"quantity": "segregation energy, in eV: the guest's lowest form at the boundary less its lowest in the bulk, so negative where it's bound", "methods_and_checks": ["r²SCAN relaxations, from a learned potential's search, with the other methods as single points on those structures, scaled to their own lattices. They're at 0 K, with one guest in a small periodic cell. In our tests on 14 cases in metals, twice the area moved the lowest segregation energy by 0.04 eV on average (6% of the mean size, and at most 0.20 eV), and the change in the work of separation by 0.05 eV on average (5% of the mean size, and at most 0.39 eV). Harder searches on other potentials found a form over 0.05 eV lower, in the bulk or at the boundary, in none of 40 random cases, and on the faces in 1 of 40. This sort missed its lab check, of segregation energies in metals. Differences between guests' enthalpies in one metal were off by 0.43 eV, or 139% of their measured size. The median of three of our higher-energy boundaries stood for a polycrystal. Ours is the lowest site's energy at 0 K, while a measurement is made hot, and averages over many sites."], "members": [{"member": "Σ3 (111)[1-10] symmetric tilt boundary", "r²SCAN": 0.05, "PBEsol": 0.04, "RPBE": 0.05}, {"member": "Σ13 (320)[001] symmetric tilt boundary", "r²SCAN": -1.61, "PBEsol": -1.48, "RPBE": -1.48}, {"member": "Σ5 (310)[001] symmetric tilt boundary", "r²SCAN": -1.7, "PBEsol": -1.62, "RPBE": -1.54}, {"member": "Σ17 (410)[001] symmetric tilt boundary", "r²SCAN": -2.01, "PBEsol": -1.9, "RPBE": -1.84}], "agreement": {"margin": 0.05, "all methods": {"on_each_member's_sign": {"agree": 3, "disagree": 0, "too_close_to_tell": 1}, "on_each_pair's_order": {"agree": 6, "disagree": 0}}, "PBEsol against r²SCAN": {"on_each_member's_sign": {"agree": 3, "disagree": 0, "too_close_to_tell": 1}, "on_each_pair's_order": {"agree": 6, "disagree": 0}, "mean_difference": 0.0775, "mean_absolute_difference_as_percent_of_the_mean_size": 6.1, "mean_absolute_difference_in_changes_between_members_as_percent_of_their_mean_size": 7.2}, "RPBE against r²SCAN": {"on_each_member's_sign": {"agree": 3, "disagree": 0, "too_close_to_tell": 1}, "on_each_pair's_order": {"agree": 6, "disagree": 0}, "mean_difference": 0.115, "mean_absolute_difference_as_percent_of_the_mean_size": 8.6, "mean_absolute_difference_in_changes_between_members_as_percent_of_their_mean_size": 8.6}}}, {"quantity": "change in the ideal work of separation, in eV for each guest, when the boundary is parted into two free faces, with the guest in its lowest form on or just under either face", "methods_and_checks": ["r²SCAN relaxations, from a learned potential's search, with the other methods as single points on those structures, scaled to their own lattices. They're at 0 K, with one guest in a small periodic cell. In our tests on 14 cases in metals, twice the area moved the lowest segregation energy by 0.04 eV on average (6% of the mean size, and at most 0.20 eV), and the change in the work of separation by 0.05 eV on average (5% of the mean size, and at most 0.39 eV). Harder searches on other potentials found a form over 0.05 eV lower, in the bulk or at the boundary, in none of 40 random cases, and on the faces in 1 of 40. This sort passed its lab check, of the sign of a guest's effect on cohesion in metals. Most of those measurements are loose, and the size of the change is unchecked."], "members": [{"member": "Σ3 (111)[1-10] symmetric tilt boundary", "r²SCAN": -6.08, "PBEsol": -5.87, "RPBE": -5.82}, {"member": "Σ13 (320)[001] symmetric tilt boundary", "r²SCAN": -4.44, "PBEsol": -4.37, "RPBE": -4.26}, {"member": "Σ5 (310)[001] symmetric tilt boundary", "r²SCAN": -4.35, "PBEsol": -4.23, "RPBE": -4.19}, {"member": "Σ17 (410)[001] symmetric tilt boundary", "r²SCAN": -4.04, "PBEsol": -3.95, "RPBE": -3.9}], "agreement": {"margin": 0.05, "all methods": {"on_each_member's_sign": {"agree": 4, "disagree": 0}, "on_each_pair's_order": {"agree": 6, "disagree": 0}}, "PBEsol against r²SCAN": {"on_each_member's_sign": {"agree": 4, "disagree": 0}, "on_each_pair's_order": {"agree": 6, "disagree": 0}, "mean_difference": 0.122, "mean_absolute_difference_as_percent_of_the_mean_size": 2.6, "mean_absolute_difference_in_changes_between_members_as_percent_of_their_mean_size": 7.2}, "RPBE against r²SCAN": {"on_each_member's_sign": {"agree": 4, "disagree": 0}, "on_each_pair's_order": {"agree": 6, "disagree": 0}, "mean_difference": 0.185, "mean_absolute_difference_as_percent_of_the_mean_size": 3.9, "mean_absolute_difference_in_changes_between_members_as_percent_of_their_mean_size": 6.1}}}]}